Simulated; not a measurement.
{"material": "amorphous As₂₈Si₁₆Se₅₆", "family": "chalcogenide glasses", "design": {"Ge": 0, "As": 28, "Sb": 0, "Si": 16, "Ga": 0, "chalcogens": {"Se": 100}}, "nominal_atomic_percent": {"As": 28, "Si": 16, "Se": 56.0}, "method": "One small cell of this glass, which a learned potential quenched from the melt. r²SCAN-D3 in the DFT code relaxed the atoms without spin, in a cell whose volume the potential had set, and HSE06 was run on the result. A gap lies between a cell's highest filled and lowest empty levels at Γ. The gap without tail states leaves about four orbitals per hundred atoms out of each band. The formation energy is from the elements' crystals, with no correction. The quench is many orders of magnitude faster than any real melt's, and the glass has no hydrogen or pores, so a deposited film may be denser or lighter. This composition may crystallise or unmix when it is really melted. In tests r²SCAN-D3 lowered the potential's resting cells by 20 to 75 meV/atom, so the potential's structures are approximate.", "check_against_measurements": "None of these values has been checked against measurements.", "atoms_in_the_cell": {"As": 22, "Se": 44, "Si": 12}, "shows_crystalline_order": false, "formation_energy_ev_per_atom": -0.184, "r2scan_gap_ev": 1.189, "r2scan_gap_without_tail_states_ev": 2.004, "hse06_gap_ev": 1.619, "hse06_gap_without_tail_states_ev": 2.554, "relaxation": {"converged": true, "steps": 41, "energy_change_ev": -1.649, "largest_force_left_ev_per_angstrom": 0.045}, "structure_from_the_learned_potential": {"cubic_cell_side_angstrom": 13.542, "positions_angstrom": {"As": [[5.72, 8.453, 3.525], [5.893, 3.816, 11.823], [8.093, 11.051, 4.227], [7.017, 2.051, 10.484], [0.304, 10.53, 8.393], [8.023, 13.096, 8.677], [11.375, 3.825, 12.398], [2.908, 8.004, 7.94], [7.977, 0.415, 2.052], [4.712, 4.262, 9.643], [9.239, 12.062, 0.957], [5.84, 4.987, 3.957], [11.659, 6.105, 13.298], [1.098, 5.373, 9.04], [9.437, 8.297, 1.905], [7.41, 0.119, 12.022], [7.861, 10.21, 1.923], [11.617, 0.36, 8.412], [7.403, 0.459, 6.405], [0.334, 11.402, 13.246], [10.474, 5.51, 4.65], [7.581, 6.798, 3.303]], "Se": [[1.525, 4.541, 2.931], [0.54, 6.018, 13.155], [2.587, 2.816, 0.061], [11.557, 7.171, 11.145], [9.646, 0.637, 5.52], [6.212, 0.758, 0.442], [10.811, 4.11, 6.607], [10.87, 8.862, 3.739], [5.149, 4.836, 1.659], [10.992, 12.387, 2.599], [8.53, 7.098, 9.019], [3.649, 11.45, 1.729], [1.946, 9.809, 12.419], [4.441, 6.787, 4.712], [1.754, 0.42, 8.877], [7.952, 7.039, 12.623], [8.843, 4.815, 9.639], [6.501, 12.738, 3.521], [0.511, 10.327, 3.414], [5.685, 10.335, 12.346], [4.184, 1.764, 3.38], [11.859, 9.178, 8.582], [12.438, 2.823, 0.779], [3.582, 13.124, 11.789], [13.371, 1.764, 9.236], [6.482, 9.698, 5.419], [12.854, 12.271, 6.779], [9.13, 11.209, 7.648], [9.286, 3.753, 3.436], [9.135, 3.567, 13.269], [2.839, 12.58, 5.426], [5.902, 11.945, 8.954], [1.636, 7.555, 9.935], [8.542, 6.725, 5.474], [0.982, 2.013, 5.582], [2.494, 5.764, 7.126], [2.483, 3.998, 10.481], [9.174, 10.078, 11.212], [7.211, 2.877, 6.606], [0.829, 0.356, 2.351], [1.277, 9.229, 6.63], [12.241, 9.685, 0.273], [4.966, 1.851, 9.274], [11.57, 12.524, 10.368]], "Si": [[3.671, 11.18, 12.985], [3.36, 3.483, 2.094], [1.391, 11.724, 1.849], [9.374, 7.82, 11.007], [5.634, 12.315, 11.192], [1.244, 0.047, 6.696], [2.236, 0.802, 4.104], [0.818, 4.08, 0.798], [11.993, 10.343, 2.427], [8.014, 4.917, 11.773], [10.457, 10.753, 9.443], [9.226, 2.871, 5.539]]}}, "structure_relaxed_by_dft": {"cubic_cell_side_angstrom": 13.542, "positions_angstrom": {"As": [[6.004, 9.046, 2.774], [5.846, 3.673, 11.891], [8.182, 11.111, 4.562], [7.139, 2.059, 10.525], [0.549, 9.387, 8.395], [8.089, 13.021, 8.823], [11.314, 3.77, 12.209], [3.085, 7.802, 6.425], [8.256, 0.328, 1.996], [4.904, 4.187, 9.619], [9.399, 11.813, 1.077], [4.944, 5.802, 3.932], [11.619, 5.959, 13.305], [1.475, 5.624, 8.686], [9.957, 8.108, 2.117], [7.564, 0.111, 12.035], [8.362, 9.934, 2.387], [11.675, 0.151, 8.523], [7.357, 0.48, 6.575], [0.425, 11.395, 13.407], [10.021, 5.643, 4.343], [7.079, 6.812, 3.107]], "Se": [[1.087, 4.317, 2.833], [0.442, 5.615, 12.883], [2.516, 2.675, 0.056], [11.636, 7.16, 11.21], [9.588, 0.745, 5.665], [6.398, 0.707, 0.488], [10.593, 4.402, 6.391], [11.315, 8.666, 4.022], [4.601, 5.181, 1.636], [10.987, 12.232, 2.837], [8.466, 7.111, 9.118], [3.698, 11.889, 1.904], [2.112, 9.762, 12.863], [3.356, 7.666, 4.02], [1.768, 0.648, 9.04], [8.16, 6.905, 12.768], [8.814, 4.832, 9.654], [6.76, 12.707, 3.477], [0.755, 10.518, 3.645], [5.784, 10.345, 12.656], [4.095, 2.111, 3.543], [11.684, 8.819, 8.426], [12.229, 2.552, 0.557], [3.718, 13.045, 11.823], [13.283, 1.806, 9.273], [6.124, 9.868, 5.018], [12.877, 12.607, 6.746], [9.412, 11.31, 7.728], [8.907, 3.685, 3.405], [9.073, 3.261, 12.999], [2.889, 12.917, 5.62], [6.016, 11.817, 9.086], [1.806, 7.8, 9.721], [8.122, 6.873, 5.253], [0.963, 2.33, 5.75], [3.113, 5.437, 6.901], [2.659, 4.435, 10.438], [9.258, 10.022, 11.244], [7.124, 2.876, 6.761], [0.69, 0.506, 2.631], [0.69, 8.204, 6.306], [12.272, 9.714, 0.516], [5.048, 1.764, 9.281], [12.01, 12.162, 10.376]], "Si": [[3.77, 11.247, 13.244], [3.101, 3.542, 2.078], [1.418, 11.956, 2.019], [9.441, 7.767, 11.066], [5.795, 12.239, 11.326], [1.227, 0.359, 6.854], [2.182, 1.092, 4.268], [0.604, 3.773, 0.661], [12.245, 10.248, 2.715], [7.919, 4.829, 11.788], [10.656, 10.573, 9.499], [9.063, 2.955, 5.551]]}}, "run_times": ["a learned potential's quench at 0.5 K/ps in LAMMPS, 4 melts to a run, 4 runs (400 atoms): 5,694 to 7,908 s each on 4 vCPUs (AMD EPYC).", "a learned potential's quench of 6 small cells in LAMMPS (80 atoms): 277 s on 4 vCPUs (AMD EPYC).", "r²SCAN-D3 relaxation, 6 runs (78 to 80 atoms): 200 to 448 s each on 16 vCPUs (AMD EPYC).", "r²SCAN-D3 single point, 6 runs (78 to 80 atoms): 15 to 22 s each on 16 vCPUs (AMD EPYC, Intel Xeon).", "HSE06 single point, 6 runs (78 to 80 atoms): 26 to 45 s each on 16 vCPUs (AMD EPYC)."]}